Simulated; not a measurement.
{"formula": "Cs2NaCmAt6", "space_group": "Fm-3m", "property": "orbital make-up of the electronic states", "method": {"name": "r²SCAN+rVV10, with Löwdin's projections of the states", "program": "our DFT code", "known_error": "In our tests on 61 crystals, our DFT code and VASP agreed within 0.05 eV on a centre and 1 point on a share nine times in ten, but another choice of orbitals often changes a share by 10 to 60% of itself, and typically moves a centre by 0.1 eV, or by 0.3 for an early metal's d and 0.7 for a metal's p."}, "notes": ["Our DFT code projects the states on free atoms' orbitals, made orthogonal by Löwdin's method, and our own script averages over energy, so counts and shares are approximate.", "A shell's centre is the mean energy of the middle 80% of its filled states, over all its element's atoms, and its marks are the means around their 10% and 90% points. Its count includes its share of the bonds, so a formally empty shell has one too.", "Energies are from the valence-band top, and states are counted down to −12 eV, or −17 for Cs 5p, Cm 6d and At 6p. A shell may have gaps between its marks, so its centre is a mean and needn't be a level. Weight in a distant band can pull a mark far out, and the centre too.", "In reality the 5f states of Cm are much changed by spin–orbit coupling and by correlation, which are left out, so their figures are only a rough guide.", "The shares of the highest filled and the lowest empty state are means over any states that are degenerate with them. Those within 0.3 eV can differ, since a flatter band nearby can outweigh that state.", "The rest of the states lies in shells that aren't named, such as most elements' outer s, or in no orbital, as between the atoms. Most metals' empty p shells aren't projected on, so their neighbours' counts and shares take in part of that weight.", "The empty d shell of Cs isn't projected on, so the other atoms' shares take in part of that weight.", "The d shell of Cm is wide enough to take in part of the neighbours' states, so its weight in the filled states can be too high.", "These states are calculated without spin–orbit coupling, which would split At 6p and Cs 5p.", "The remaining notes are on the crystal's structure and ground state.", "Nearly all the compounds of At and Cm from which the hull is built are copies of like elements' compounds, so a missing competing phase is likelier than usual.", "Spin–orbit coupling, left out unless a result names it, is strong in At. In our r²SCAN tests it raised four astatides' formation energies by 0.2 eV per At atom, lowered KAtF₄'s by as much, and narrowed the astatides' gaps by up to 0.9 eV.", "The gap in r²SCAN+rVV10 is typically 20 to 30% too narrow, by our tests.", "With spin–orbit coupling a gap in r²SCAN+rVV10 is usually too narrow, so it needn't be nearer the real one than the gap without.", "r²SCAN+rVV10 can choose the wrong magnetic order, or give one to a crystal that really has none."], "caution": "The crystal's structure or ground state is in some doubt; see the notes after the results.", "structure": {"cell": {"a": 12.525}, "sites": [["Cs", "8c", 0.25, 0.25, 0.25], ["Na", "4a", 0, 0, 0], ["Cm", "4b", 0.5, 0.5, 0.5], ["At", "24e", 0.2501, 0, 0]], "relaxed_in": "r²SCAN+rVV10", "starting_structure": "a guess, made by putting other elements into another crystal's structure, with its cell estimated from like compounds, by learned potentials and a fit to DFT's volumes"}, "values": {"filled_shells": {"Cs 5p": {"electrons_per_atom": 6.0, "centre_eV": -8.01, "lower_mark_eV": -8.0, "upper_mark_eV": -8.0}, "Cm 6d": {"electrons_per_atom": 1.9, "centre_eV": -2.58, "lower_mark_eV": -11.9, "upper_mark_eV": -1.1}, "Cm 5f": {"electrons_per_atom": 7.2, "centre_eV": -2.8, "lower_mark_eV": -2.9, "upper_mark_eV": -2.3}, "At 6p": {"electrons_per_atom": 5.5, "centre_eV": -1.23, "lower_mark_eV": -2.4, "upper_mark_eV": -0.3}}, "shares_within_0.3_eV_of_the_valence_band_top_percent": {"At 6p": 98, "Cm 5f": 1, "the rest": 1}, "shares_within_0.3_eV_of_the_conduction_band_bottom_percent": {"Cm 5f": 96, "At 6p": 2, "the rest": 2}, "shares_of_the_highest_filled_state_percent": {"At 6p": 100}, "shares_of_the_lowest_empty_state_percent": {"Cm 5f": 98, "the rest": 2}}, "ground_state": {"method": "r²SCAN+rVV10", "program": "our DFT code", "energy_above_hull_meV_per_atom": 26, "magnetic_order": "antiferromagnetic", "kind_of_order_is_decided_in_this_method": false}, "notes_on_the_results": {"notes": ["The highest energy at which Cs 5p holds most of the states is −7.98 eV, and the next band begins 4.45 eV above that.", "The remaining notes are on the crystal's structure and ground state.", "The magnetic order is undecided, since the lowest states are too close to rank with confidence. The spins lie 8.9 Å or more apart and hardly couple, so they would be paramagnetic at all but the lowest temperatures.", "The ground state's band edges weren't searched for again with spin–orbit coupling, so its gap with that may be too wide."]}, "run_times": {"this_property": ["Our DFT code, r²SCAN+rVV10 single point with density of states (20 atoms, 3×3×3 k-mesh, 245-point k-mesh for the density of states, spin-polarised): 5.5 min on 16 vCPUs (Intel Xeon)."]}}